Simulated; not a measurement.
{"series": "Wet etching by HO₂⁻, as an oxidant, with 3 further water molecules: Ge(SiH₃)–H, with H or F on the centre", "what_changes": "the number of F groups on the centre", "about": "These values are gathered from the members' own records, and the series may have further members that aren't given here. A pair of members is compared in the methods that have both. The methods disagree on it if two put it in opposite orders, each by more than any stated margin, and it's otherwise too close to tell if one is within that margin. Signs are counted likewise. A percentage is null where the mean size is within the margin. Agreement between methods doesn't show that they're right.", "quantities": [{"quantity": "the free-energy barrier at 25 °C, in kJ/mol, as the largest rise from the separate reactants, their complex or an intermediate", "methods_and_checks": ["Each cluster is a free molecule, whose name gives the bond that breaks after a dash, or as atoms 1 and 2 of its SMILES, and one step's rate isn't a film's etch rate. The functionals' values are def2-TZVPD single points by PySCF 2.15.1, in SMD water unless another continuum is named, on B3LYP-D4's structures, which a learned potential proposed, and with B3LYP-D4's vibrations. Any CCSD(T) is Psi4 1.11's DLPNO, with MP2's correction to the basis limit and ωB97M-V's solvation. The separate reactants are the cluster alone, and the etchant with its waters, each at 1 mol/L but for water, which is pure. Every method's barrier is along the path whose top is the lowest found by ωB97M-V, though it may start from a minimum beside that path, and every method's highest free energy is on that same path, which needn't be the lowest by the other methods. These calculations missed their check against measurements. ωB97M-V's barriers are 13 kJ/mol (17%) off on average for molecules in water, and order 49 of 53 clearly different pairs rightly, but its differences are about as far off as the measured ones are large. Against films' etch rates it's 27 kJ/mol (30%) off for Si, Ge and their compounds, and 44 (54%) too low for metals' oxides. It orders only 24 of 35 clear pairs of films rightly, and wrongly makes nitride faster than silica in dilute HF, and Ge slower than Si in H₂O₂.", "In our oxidations by peroxides, ωB97M-V is on average 14 kJ/mol (about 12% of the barrier) above CCSD(T) at 100 highest saddles whose O–O is over 1.7 Å, by up to 49, but on average level with it at 292 shorter ones. So a barrier with a long O–O is probably too high, and its choice between two mechanisms with unlike O–O lengths is unreliable.", "The products' complex is the lowest oxidised form that was found, which may lie further steps beyond the last saddle."], "members": [{"member": "GeH₂(SiH₃)–H", "note": "Oxidation in one step. Its record lists a doubt.", "ωB97M-V": 151.1, "PBE0-D3(BJ)": 125.3, "r²SCAN-D4": 93.8, "LC-ωPBE-D3(BJ)": 176.4, "CCSD(T)": 126.7, "ωB97M-V in C-PCM": 158.6}, {"member": "GeH(SiH₃)F–H", "note": "Oxidation in several steps.", "ωB97M-V": 122.6, "PBE0-D3(BJ)": 101.3, "r²SCAN-D4": 69.6, "LC-ωPBE-D3(BJ)": 146.3, "CCSD(T)": 105.1, "ωB97M-V in C-PCM": 122.7}, {"member": "Ge(SiH₃)F₂–H", "note": "Oxidation in several steps.", "ωB97M-V": 125.9, "PBE0-D3(BJ)": 103.8, "LC-ωPBE-D3(BJ)": 147.6, "ωB97M-V in C-PCM": 127.1}]}, {"quantity": "the path's highest free energy above the separate reactants at 25 °C, in kJ/mol", "methods_and_checks": ["Each cluster is a free molecule, whose name gives the bond that breaks after a dash, or as atoms 1 and 2 of its SMILES, and one step's rate isn't a film's etch rate. The functionals' values are def2-TZVPD single points by PySCF 2.15.1, in SMD water unless another continuum is named, on B3LYP-D4's structures, which a learned potential proposed, and with B3LYP-D4's vibrations. Any CCSD(T) is Psi4 1.11's DLPNO, with MP2's correction to the basis limit and ωB97M-V's solvation. The separate reactants are the cluster alone, and the etchant with its waters, each at 1 mol/L but for water, which is pure. Every method's barrier is along the path whose top is the lowest found by ωB97M-V, though it may start from a minimum beside that path, and every method's highest free energy is on that same path, which needn't be the lowest by the other methods. These calculations missed their check against measurements. ωB97M-V's barriers are 13 kJ/mol (17%) off on average for molecules in water, and order 49 of 53 clearly different pairs rightly, but its differences are about as far off as the measured ones are large. Against films' etch rates it's 27 kJ/mol (30%) off for Si, Ge and their compounds, and 44 (54%) too low for metals' oxides. It orders only 24 of 35 clear pairs of films rightly, and wrongly makes nitride faster than silica in dilute HF, and Ge slower than Si in H₂O₂.", "In our oxidations by peroxides, ωB97M-V is on average 14 kJ/mol (about 12% of the barrier) above CCSD(T) at 100 highest saddles whose O–O is over 1.7 Å, by up to 49, but on average level with it at 292 shorter ones. So a barrier with a long O–O is probably too high, and its choice between two mechanisms with unlike O–O lengths is unreliable.", "The products' complex is the lowest oxidised form that was found, which may lie further steps beyond the last saddle."], "members": [{"member": "GeH₂(SiH₃)–H", "ωB97M-V": 151.1, "PBE0-D3(BJ)": 125.3, "r²SCAN-D4": 93.8, "LC-ωPBE-D3(BJ)": 176.4, "CCSD(T)": 126.7, "ωB97M-V in C-PCM": 158.6}, {"member": "GeH(SiH₃)F–H", "ωB97M-V": 116.8, "PBE0-D3(BJ)": 100.8, "r²SCAN-D4": 62.7, "LC-ωPBE-D3(BJ)": 145.7, "CCSD(T)": 105.1, "ωB97M-V in C-PCM": 110.4}, {"member": "Ge(SiH₃)F₂–H", "ωB97M-V": 96.3, "PBE0-D3(BJ)": 79.5, "LC-ωPBE-D3(BJ)": 123.2, "ωB97M-V in C-PCM": 87.8}]}]}